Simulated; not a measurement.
{"formula": "Na3RaAs2", "space_group": "Immm", "property": "band gap", "method": {"name": "HSE06, without phonons or spin–orbit coupling, but for the values that name the coupling", "program": "dft", "known_error": "In our tests on 150 semiconductors to which it gave 1 to 4 eV, HSE06 missed the measured gap by 0.3 eV on average, and was up to about 1 eV too narrow in ionic ones."}, "notes": ["HSE06's band edges were sought on its k-mesh, at points where the ground state's bands lie at or near their edges, and where its own levels pointed to a narrower gap. So a place that symmetry doesn't fix is usually taken from those bands, and is only rough.", "The change that spin–orbit coupling makes to the gap is from HSE06 made self-consistent with it.", "In our tests on 16 gaps under 4 eV, HSE06 with the coupling was 0.2 eV narrower than measured on average, and it can be 1 eV narrower in an ionic crystal.", "Coordinates of k are in the reciprocal axes of the conventional cell.", "The remaining notes are on the crystal's structure and ground state.", "Nearly all the compounds of Ra from which the hull is built are copies of like elements' compounds, so a missing competing phase is likelier than usual."], "values": {"band_gap_eV": 1.3, "gap_type": "indirect", "valence_top_at": "zone-boundary point k = (0, 0, 1)", "conduction_bottom_at": "near k = (0, 0.25, 0)", "least_direct_gap_eV": 1.35, "least_direct_gap_at": "near k = (0, 0.25, 0)", "band_gap_with_spin_orbit_eV": 1.25, "gap_type_with_spin_orbit": "direct, or nearly so", "least_direct_gap_with_spin_orbit_eV": 1.25}, "structure": {"cell": {"a": 4.839, "b": 8.993, "c": 15.418}, "sites": [["Na", "4g", 0, 0.34, 0], ["Na", "8l", 0, 0.1831, 0.341], ["Ra", "4i", 0, 0, 0.1391], ["As", "4h", 0, 0.3612, 0.5], ["As", "4j", 0.5, 0, 0.3124]], "relaxed_in": "r²SCAN+rVV10", "starting_structure": "a guess, made by putting other elements into another crystal's structure, with its cell estimated from like compounds, by learned potentials and a fit to DFT's volumes"}, "ground_state": {"method": "r²SCAN+rVV10", "program": "dft", "energy_above_hull_meV_per_atom": 40, "band_gap_eV": 1.11, "band_gap_with_spin_orbit_eV": 1.04, "magnetic_order": "none"}, "run_times": {"this_property": ["HSE06 single point with band energies (12 atoms, 48 k-points, bands at 5 k-points): 33 s on 32 vCPUs (Intel Xeon).", "HSE06 single point with band energies (12 atoms, 16 k-points, bands at 2 k-points): 7 s on 16 vCPUs (AMD EPYC).", "HSE06+SOC single point with band energies (12 atoms, 16 k-points, bands at 2 k-points): 13 min on 32 vCPUs (Intel Xeon).", "Together these used 7.2 vCPU-hours."]}}